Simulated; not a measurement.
{"formula": "Sr5Ga2As", "space_group": "I4/mcm", "property": "magnetic ground state among collinear orders", "method": {"name": "r²SCAN", "program": "dft", "known_error": "On metals with no moment on V to Ni or in an f shell in our tests, it told rightly whether a magnet has a net moment or is an antiferromagnet in 4 of 7, gave moments to 7 of 18 that have no magnetic order, and made weak magnets' moments several times too large. Its competing phases and elements may have used any of our builds. Put on one zero, their energies agreed within 0.13 meV per atom in nine of ten, but about one magnetic run in fifty ended in another state."}, "notes": ["The moments are spins alone, and a site's is that within a sphere whose radius is about 0.4 of its atom's shortest bond.", "A label such as Sr1 counts that element's sites, in the structure's order.", "The polarisation is averaged over about 0.1 eV."], "caution": "Some of these results are doubtful; see the notes after them.", "structure": {"cell": {"a": 8.319, "c": 15.328}, "sites": [["Sr", "4c", 0, 0, 0], ["Sr", "16l", 0.1763, 0.6763, 0.1449], ["Ga", "8h", 0.3925, 0.8925, 0], ["As", "4a", 0, 0, 0.25]], "relaxed_in": "r²SCAN", "starting_structure": "a guess, made by putting other elements into a known structure and scaling its cell"}, "values": {"magnetic_order": "ferromagnetic", "kind_of_order_is_decided_in_this_method": false, "net_moment_μB_per_formula_unit": 2.29, "magnetisation_T": 0.1, "site_moments_μB": {"Sr1": 0.07, "Sr2": 0.1, "Ga": 0.07, "As": 0.06}, "spin_polarisation_at_fermi_level_percent": 32, "list_of_orders": [{"order": "parallel spins", "energy_meV_per_magnetic_atom": 0}, {"order": "no moments", "energy_meV_per_magnetic_atom": 20}]}, "ground_state": {"method": "r²SCAN", "program": "dft", "energy_above_hull_meV_per_atom": 53}, "notes_on_the_results": {"notes": ["By their coarse meshes of k-points, the list's energies can be several meV off.", "The magnetic order is undecided, since the lowest states are too close to rank with confidence. One of them has a net moment of 1.4 μB per formula unit, and the values are for another. DFT often gives a metal weak moments that the real one lacks, so this one's may not be real.", "This is the lowest state found from seven collinear starts. The list's distances and energies, per Sr or Ga or As atom, are from rougher runs with fewer k-points, on the structure relaxed from parallel spins. With the two compared states relaxed and with the full k-points, the best other state lies 18.7 meV per Sr or Ga or As atom higher. Most of the moment lies outside the spheres of the atoms that count as magnetic, so these energies aren't couplings between those atoms' spins."]}}